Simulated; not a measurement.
{"formula": "LaGdHf2O7", "space_group": "Imma", "property": "effective masses", "method": {"name": "r²SCAN without spin–orbit coupling or phonons, as the bare bands' conductivity masses, averaged over each edge's carriers at 300 K", "program": "The DFT code and BoltzTraP2 26.3.1"}, "notes": ["A carrier's mass is the harmonic mean over directions.", "The distance to the next band is the least at one k-point, among the states within 0.1 eV of the edge.", "Spin–orbit coupling on its heavy atoms can change the masses markedly.", "The moments are held in their order, which a real crystal may have lost at 300 K. Another order, even of nearly the same energy, can halve or double a heavy mass.", "Coordinates of k are in the reciprocal axes of the conventional cell.", "The remaining notes are on the crystal's structure and ground state.", "The gap in r²SCAN is typically 20 to 30% too narrow, by our tests.", "With spin–orbit coupling a gap in r²SCAN is usually too narrow, so it needn't be nearer the real one than the gap without.", "r²SCAN can choose the wrong magnetic order, or give one to a crystal that really has none."], "caution": "Some of these results are doubtful; see the notes after them.", "values": {"electron_mass_mₑ": 11, "electron_masses_by_direction_mₑ": {"along b": 7.6, "along c": 12, "along a": 17}, "electron_density_of_states_mass_mₑ": 11, "effective_density_of_conduction_states_at_300_K_per_cm3": 9.3e+20, "conduction_bottom_at": "zone-boundary point k = (0, 0.5, 0.5)", "distance_to_the_next_conduction_band_of_its_spin_eV": 0.0, "hole_mass_mₑ": 1.6, "hole_masses_by_direction_mₑ": {"along a": 1.4, "along b": 1.7, "along c": 1.8}, "hole_density_of_states_mass_mₑ": 2.7, "effective_density_of_valence_states_at_300_K_per_cm3": 1.1e+20, "valence_top_at": "Γ", "distance_to_the_next_valence_band_of_its_spin_eV": 0.0}, "structure": {"cell": {"a": 7.529, "b": 7.537, "c": 10.665}, "sites": [["La", "4c", 0.25, 0.25, 0.25], ["Gd", "4a", 0, 0, 0], ["Hf", "4b", 0, 0, 0.5], ["Hf", "4d", 0.25, 0.25, 0.75], ["O", "4e", 0, 0.25, 0.1163], ["O", "4e", 0, 0.25, 0.4178], ["O", "4e", 0, 0.25, 0.8326], ["O", "16j", 0.2095, 0.0435, 0.6236]], "relaxed_in": "r²SCAN", "starting_structure": "a guess, made by putting other elements into another crystal's structure, and relaxing or resizing it with learned potentials"}, "ground_state": {"method": "r²SCAN", "program": "dft", "energy_above_hull_meV_per_atom": 1, "magnetic_order": "antiferromagnetic"}, "notes_on_the_results": {"notes": ["HSE06 puts the conduction bottom at Γ, so the electrons' masses may differ from these.", "The conduction bottom may be gadolinium's empty 4f level, as it chiefly was in 13 of the 29 crystals with Gd and a gap over 4 eV whose edges we analysed. The electrons' masses then depend strongly on where that level falls, and in one repeat a second code's was nearly three times as heavy."], "on_the_method": {"known_error": "We have no test on magnets or on bands as narrow as its electrons', whose masses depend strongly on the functional, and whose real carriers often hop as small polarons."}}, "run_times": {"this_property": ["r²SCAN single point with band energies, 6 runs (22 atoms, 5×5×5 k-mesh, spin-polarised): from 27 s (bands at 81 k-points) to 1.7 min (bands at 292 k-points) on 16 vCPUs, summing to 5.9 min.", "BoltzTraP2, band interpolation and Boltzmann transport (22 atoms, 26 bands, 653 irreducible k-points): 75 s on 4 vCPUs (AMD EPYC).", "Together these used 99 vCPU-minutes."]}}